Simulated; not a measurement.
{"what": "One Kr atom of 25 eV hits a monolayer of WSe₂, along the normal, as an ion from a plasma would", "aimed_at": "point 1 of an evenly scattered sequence", "series": "Other records change one of the energy, the projectile, the angle, the aim and the surface.", "method": "Born–Oppenheimer dynamics on r²SCAN forces from plane-wave PAW DFT in VASP, at a cutoff of 400 eV, with the PAW files Se_GW, W_sv_GW and Kr_GW, the Γ point, Gaussian smearing of 0.08 eV and no dipole correction. Our script moved the atoms by velocity Verlet, with a varying time step. The slab was relaxed in r²SCAN, to forces of 0.03 eV/Å, and starts at rest, with no thermal or zero-point motion. The Kr arrives as a neutral atom with 25 eV far from the surface, and stands for an ion that has been neutralised on its way in. Atoms over 6.8 Å to the side of the first contact have a weak friction, which takes up what would have spread sideways, unless the projectile has touched them or they're off their sites. Spin-polarised states are tried as atoms come loose. They're also tried every 70 steps while a bond is broken. From 347 fs on, up to 32 more trials come every four steps while a recoil of B, C, N, O, S, Se, Mo or W that has been torn from its bonds has no moment, or has come back with a high spin (when a lower one is tried), and up to 20 of them every ten steps while a bond is broken and there's no spin. A torn recoil counts as loose. If a trial's state is lower, and the atom or group that gains the moment is loose, that gets the difference back as motion, having been pulled back by too high a state. Otherwise the difference is lost. Whatever comes clear of the slab is taken out of the cell, and its energy is corrected for the rest of its way by calculating it and the slab apart. The run ends 60 fs after the last atom had 1 eV or was on its way out, or at a limit of time or steps. It goes on for up to 510 fs after the hardest collision while a halogen, or a projectile heavier than He, is driven in and most of the energy is potential, since it may then rebound. If a bond has changed, or the slab has gained or lost an atom, it's then relaxed with its back held, which is a sudden quench.", "surface": "The sheet has the bulk crystal's lattice, and hangs free. For this impact it was repeated sideways, to 1.94 times the area. The cell is W₃₁Se₆₂, over 292 Å², and 3.3 Å thick.", "known_errors": "This is one trajectory, and no yield or mean. The first collision changes smoothly with the aim and the energy, but what leaves and what damage stays can change wholly with a shift of a few tenths of an Å, as a real surface's vibrations would bring. The surface is undamaged, where one under a plasma is soon disordered. The electrons stay in their ground state, so an ion's neutralisation energy and any heating of the electrons are left out. The usual cells' sizes and frictions were tested with the learned potential NEP89 and a ZBL repulsion, on 780 impacts of Ar at 25 to 75 eV on 13 surfaces, against cells of about 800 to 1,500 atoms, which for the amorphous ones were wider but no deeper. The projectile's fate was the same in 97%, and the energy that it kept differed by a mean 0.4% of the impact's. Where either cell lost an atom off its top, both lost as many in about 70%. The counts of broken bonds differed by 28% of their mean. The sheet has no substrate, which would stiffen it, and could catch or send back what passes through. This sort of impact hasn't been checked against measurements.", "depths": "Depths count down from the host's top, which is the highest atom of its own elements in the slab at rest, outside any loose molecule, and are negative above that. Bonds are judged by distance.", "first_atoms_near_the_line_of_flight_in_r²SCAN": [{"atom": "Se", "depth_Å": 0.0, "off_the_line_by_Å": 0.51, "bonded_to": "3 W", "its_shortest_bond_Å": 2.53, "Bader_charge_e": -0.57}, {"atom": "W", "depth_Å": 1.67, "off_the_line_by_Å": 1.48, "bonded_to": "6 Se", "its_shortest_bond_Å": 2.53, "Bader_charge_e": 1.14}, {"atom": "W", "depth_Å": 1.67, "off_the_line_by_Å": 1.98, "bonded_to": "6 Se", "its_shortest_bond_Å": 2.53, "Bader_charge_e": 1.14}, {"atom": "Se", "depth_Å": 3.33, "off_the_line_by_Å": 0.51, "bonded_to": "3 W", "its_shortest_bond_Å": 2.53, "Bader_charge_e": -0.57}], "outcome_in_r²SCAN": "The Kr is reflected, and keeps 2.72 eV (10.9% of its energy). Nothing else leaves within 509 fs. No bond is left broken or new.", "the_trajectory_in_r²SCAN": {"fs": 509, "steps": 107, "the_projectile's_greatest_depth_Å": -1.13, "its_closest_approaches_Å": {"Se": 1.8, "W": 3.07}, "falls_to_a_lower_electronic_state": ["0.02 eV at 293 fs"], "what_came_clear": [{"what": "Kr", "through": "the top", "clear_after_fs": 193, "kinetic_energy_far_away_eV": 2.72, "degrees_from_the_normal": 7, "turned_by_degrees": 173, "cost_of_the_rest_of_its_way_when_taken_out_eV": 0.02}], "greatest_kinetic_energy_of_one_of_the_slab's_atoms_eV": {"Se": {"in_the_trajectory": 10.92, "from_a_head-on_collision_of_two_free_atoms": 24.98}, "W": {"in_the_trajectory": 6.04, "from_a_head-on_collision_of_two_free_atoms": 21.51}}, "where_the_energy_is_at_the_end_eV": {"the_motion_of_all_that_left": 2.72, "the_motion_of_all_that_stayed": 5.68, "potential_energy": 13.68, "taken_up_by_friction": 2.92, "lost_in_changes_of_electronic_state": 0.02, "lost_by_the_total's_error": -0.01}, "some_steps": {"columns": ["fs", "the projectile's depth, Å", "its kinetic energy, eV", "its nearest atom, Å", "the slab's kinetic energy, eV", "the potential energy, eV"], "rows": [[1.3, -3.95, 25.02, "Se 3.98", 0.0, -0.02], [9.8, -3.3, 24.94, "Se 3.34", 0.0, 0.07], [18.5, -2.65, 24.13, "Se 2.71", 0.01, 0.89], [27.4, -2.01, 19.64, "Se 2.12", 0.3, 5.1], [38.8, -1.4, 6.17, "Se 1.80", 6.09, 12.83], [41.7, -1.31, 4.07, "Se 1.86", 8.75, 12.21], [73.6, -1.19, 1.19, "Se 2.51", 11.62, 12.2], [107.0, -1.71, 2.05, "Se 2.89", 10.72, 12.3], [135.2, -2.36, 2.6, "Se 3.26", 6.62, 15.85], [161.4, -3.01, 2.73, "Se 3.69", 6.29, 15.96], [187.3, -3.65, 2.74, "Se 4.31", 7.22, 14.83], [228.5, null, null, null, 6.55, 15.35], [478.8, null, null, null, 5.68, 13.98]]}}, "the_hardest_collision": {"about": "The step with the greatest force on the projectile, before anything had left. Its potential energy counts from the slab at rest and the projectile far away, and is a single point in each method on r²SCAN's structures.", "fs": 38.8, "depth_Å": -1.4, "nearest_atom": "Se", "distance_Å": 1.8, "r²SCAN_force_eV_per_Å": 31.7, "the_projectile's_kinetic_energy_eV": 6.17, "potential_energy_eV": {"r²SCAN": 12.83, "r²SCAN+rVV10": 12.63, "PBEsol": 12.11, "RPBE": 13.34, "HSE06": 12.86}, "the_methods'_spread": "1.23 eV, which is 5% of the impact's energy"}, "starting_structure": {"about": "36 atoms at and beneath the first contact, relaxed in r²SCAN. All places are in Cartesian Å, with x and y from the aim, and z from the host's top. The line of flight crosses x = y = 0 at z = 2.00.", "cell": [[11.55, -14.289, 0.0], [6.6, 17.147, 0.0], [0.0, 0.0, 17.3]], "r²SCAN_gap_on_these_k-points_eV": 2.23, "atoms": ["Se -0.51 -0.01 0.00", "Se 2.79 -0.01 0.00", "Se 1.14 2.85 0.00", "Se 1.14 -2.87 0.00", "Se -2.16 2.85 0.00", "Se -2.16 -2.87 0.00", "Se -3.81 -0.01 0.00", "Se 4.44 2.85 0.00", "Se 4.44 -2.87 0.00", "Se -0.51 5.70 0.00", "Se -0.51 -5.73 0.00", "Se 6.09 -0.01 0.00", "Se -5.46 2.85 0.00", "Se -5.46 -2.87 0.00", "Se 2.79 5.70 0.00", "W 1.14 0.94 -1.67", "W -0.51 -1.92 -1.67", "W -2.16 0.94 -1.67", "W 2.79 -1.92 -1.67", "W -0.51 3.80 -1.67", "W -3.81 -1.92 -1.67", "W 4.44 0.94 -1.67", "W 2.79 3.80 -1.67", "W 1.14 -4.78 -1.67", "W -2.16 -4.78 -1.67", "W -3.81 3.80 -1.67", "W -5.46 0.94 -1.67", "Se -0.51 -0.01 -3.33", "Se 2.79 -0.01 -3.33", "Se 1.14 2.85 -3.33", "Se 1.14 -2.87 -3.33", "Se -2.16 2.85 -3.33", "Se -2.16 -2.87 -3.33", "Se -3.81 -0.01 -3.33", "Se 4.44 2.84 -3.33", "Se 4.44 -2.87 -3.33"]}, "run_times": ["r²SCAN relaxation in VASP (93 atoms): 1,131 s on 32 vCPUs (AMD EPYC).", "single points of a free atom or molecule in VASP, in several spin states (r²SCAN) (1 atoms): 33 s on 16 vCPUs (AMD EPYC).", "a leg of a r²SCAN trajectory in VASP, 2 runs (94 atoms): 4,850 to 7,296 s each on 32 vCPUs (AMD EPYC, Intel Xeon).", "single points in VASP (r²SCAN, r²SCAN+rVV10, PBEsol, RPBE), 2 runs (93 to 94 atoms): 369 to 461 s each on 32 vCPUs (Intel Xeon).", "single points of a free atom or molecule in VASP, in several spin states (r²SCAN, r²SCAN+rVV10, PBEsol, RPBE) (1 atoms): 46 s on 16 vCPUs (AMD EPYC).", "r²SCAN relaxation in VASP, after an impact (93 atoms): 8,228 s on 32 vCPUs (AMD EPYC).", "r²SCAN single point in VASP, with Bader's charges by critic2 (93 atoms): 375 s on 32 vCPUs (Intel Xeon).", "single points in VASP (r²SCAN, HSE06), 2 runs (93 to 94 atoms): 2,842 to 3,003 s each on 32 vCPUs (AMD EPYC).", "single points of a free atom or molecule in VASP, in several spin states (r²SCAN, HSE06) (1 atoms): 43 s on 16 vCPUs (AMD EPYC)."]}